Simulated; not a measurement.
{"solid": "ZrI2", "about": "A crystal that was calculated as a possible film or rival in conductors' atomic layer deposition. It may be unstable, or no solid at these temperatures. It was relaxed from 2 structures of databases, of which the lowest goes on, with no shaking. No other forms were searched, so this needn't be the lowest or the usual one.", "method": "Plane-wave PAW DFT, with no Hubbard U or spin–orbit coupling. rev-vdW-DF2 made the structures, and the other functionals are single points on those. Each energy had a search for lower electronic states, and is extrapolated to no smearing. optB88-vdW is close kin to rev-vdW-DF2, so their agreement shows little, and RPBE has no dispersion, which leaves layered and molecular crystals strained or unbound. Every functional's thermal terms come from rev-vdW-DF2's harmonic phonons (by phonopy), at a fixed volume, with no electronic, magnetic or configurational entropy. Melting, sublimation and other changes of phase are ignored.", "lab_check": "This sort of solid hasn't been checked against measurements here.", "formation_in_eV_an_atom": {"from": "solid Zr and I₂ as an ideal gas at 1 bar", "static_energy": {"rev-vdW-DF2": -1.187, "r²SCAN+rVV10": -1.321, "optB88-vdW": -1.238, "RPBE": -0.851}, "agreement_on_that": "The methods agree on the sign, and range over 0.47 eV an atom, or 41% of their mean.", "enthalpy_at_298_K": {"rev-vdW-DF2": -1.173, "r²SCAN+rVV10": -1.307, "optB88-vdW": -1.224, "RPBE": -0.837}, "free_energy_at_200_°C": {"rev-vdW-DF2": -0.888, "r²SCAN+rVV10": -1.022, "optB88-vdW": -0.939, "RPBE": -0.552}, "free_energy_at_300_°C": {"rev-vdW-DF2": -0.829, "r²SCAN+rVV10": -0.964, "optB88-vdW": -0.881, "RPBE": -0.494}, "free_energy_at_400_°C": {"rev-vdW-DF2": -0.772, "r²SCAN+rVV10": -0.906, "optB88-vdW": -0.823, "RPBE": -0.436}}, "in_rev-vdW-DF2": {"space_group": "Pmn2_1 (31)", "volume_in_Å³_an_atom": 32.17, "shortest_distances_in_Å": {"I–Zr": 2.905, "Zr–Zr": 3.187}, "structure": {"cell": {"a_Å": 3.744, "b_Å": 6.85, "c_Å": 15.053, "alpha": 90.0, "beta": 90.0, "gamma": 90.0}, "fractional_positions": "Zr 0.0000 0.4914 0.0072; Zr 0.0000 0.8848 0.5002; Zr 0.5000 0.1152 0.0002; Zr 0.5000 0.5086 0.5072; I 0.0000 0.8822 0.1130; I 0.5000 0.7775 0.3574; I 0.0000 0.2225 0.8574; I 0.5000 0.7252 0.8947; I 0.5000 0.1178 0.6130; I 0.5000 0.3828 0.1499; I 0.0000 0.2748 0.3947; I 0.0000 0.6172 0.6499"}, "other_forms": [{"space_group": "P2_1/m (11)", "higher_by_eV_an_atom": 0.0}], "phonons": {"atoms_in_the_supercell": 48, "highest_in_cm⁻¹_with_no_LO–TO_splitting": 226, "zero_point_energy_in_eV_an_atom": 0.022, "entropy_at_298_K_in_J/K_a_mole_of_formula_units": 124.5}}, "Kohn–Sham_gap_in_eV_on_the_k-mesh,_which_can_miss_the_band_edges_or_a_crossing": {"rev-vdW-DF2": 0.28, "r²SCAN+rVV10": 0.36, "optB88-vdW": 0.28, "RPBE": 0.3}, "run_times": ["rev-vdW-DF2 relaxation of a crystal, 2 runs (12 atoms): 15 to 39 s each on 16 vCPUs (AMD EPYC, Intel Xeon).", "rev-vdW-DF2 single point, with a search for lower electronic states, 2 runs (12 atoms): 27 to 64 s each on 16 vCPUs (AMD EPYC, Intel Xeon).", "r²SCAN+rVV10 single point, with a search for lower electronic states (12 atoms): 295 s on 16 vCPUs (Intel Xeon).", "optB88-vdW single point, with a search for lower electronic states (12 atoms): 26 s on 16 vCPUs (AMD EPYC).", "RPBE single point, with a search for lower electronic states (12 atoms): 22 s on 16 vCPUs (AMD EPYC).", "rev-vdW-DF2 forces for phonopy's finite displacements, in the DFT code (48 atoms): 199 s on 16 vCPUs (AMD EPYC)."]}